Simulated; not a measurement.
{"material": "amorphous Si₆₄La₃₆ oxide", "family": "silicate, aluminate and oxynitride glasses", "design": {"Al": 0, "Mg": 0, "Sr": 0, "La": 36, "Y": 0, "Sc": 0, "Ta": 0, "Ti": 0, "nitrogen": 0}, "nominal_atomic_percent": {"Si": 22.7, "La": 12.77, "O": 64.54}, "method": "One small cell of this glass, which a learned potential quenched from the melt. r²SCAN in the DFT code relaxed the atoms without spin, in a cell whose volume the potential had set, and HSE06 was run on the result. A gap lies between a cell's highest filled and lowest empty levels at Γ, so tail and defect states count. The formation energy is from the elements' crystals and O₂ and N₂ molecules, with no correction. The quench is many orders of magnitude faster than any real melt's, and the glass has no hydrogen or pores, so a deposited film may be denser or lighter. This composition may crystallise or unmix when it is really melted.", "check_against_measurements": "None of these values has been checked against measurements.", "atoms_in_the_cell": {"La": 10, "O": 51, "Si": 18}, "shows_crystalline_order": false, "formation_energy_ev_per_atom": -3.215, "r2scan_gap_ev": 4.689, "hse06_gap_ev": 5.919, "relaxation": {"converged": true, "steps": 8, "energy_change_ev": -0.162, "largest_force_left_ev_per_angstrom": 0.038}, "structure_from_the_learned_potential": {"cubic_cell_side_angstrom": 10.556, "positions_angstrom": {"La": [[7.071, 5.776, 1.799], [9.152, 8.184, 7.981], [7.537, 1.88, 3.811], [4.423, 4.596, 8.09], [4.135, 1.107, 10.063], [0.851, 2.02, 4.731], [1.823, 3.896, 0.68], [9.212, 4.74, 5.887], [1.705, 9.935, 7.596], [6.059, 8.286, 5.521]], "O": [[2.881, 5.842, 7.032], [7.38, 0.024, 5.468], [5.611, 5.59, 0.044], [5.001, 3.556, 6.112], [8.219, 2.147, 10.254], [4.328, 9.667, 4.053], [8.428, 10.25, 1.255], [9.029, 2.058, 5.749], [7.243, 7.514, 3.571], [4.008, 3.014, 1.2], [3.883, 7.019, 1.592], [8.843, 4.677, 0.016], [0.954, 7.773, 7.101], [3.087, 8.079, 5.64], [6.211, 10.006, 2.307], [3.733, 0.03, 1.539], [10.412, 2.908, 1.172], [2.602, 3.151, 8.776], [9.403, 5.839, 8.137], [2.569, 2.902, 3.318], [4.983, 4.203, 3.471], [0.445, 10.166, 1.456], [0.084, 4.186, 3.919], [7.856, 3.39, 2.006], [0.758, 3.884, 6.558], [9.648, 0.997, 3.25], [4.998, 1.583, 3.261], [1.937, 10.382, 5.034], [3.057, 5.588, 10.106], [7.238, 4.137, 4.709], [4.56, 7.773, 9.632], [0.036, 9.149, 9.468], [9.677, 10.172, 6.841], [2.082, 10.528, 9.919], [4.407, 9.995, 8.262], [7.341, 7.85, 0.834], [6.177, 9.859, 10.203], [1.691, 8.08, 0.619], [1.179, 6.343, 4.932], [8.742, 7.422, 5.623], [5.579, 6.051, 5.48], [0.13, 3.643, 9.045], [1.146, 1.559, 7.304], [1.499, 5.996, 2.301], [8.127, 3.677, 8.181], [9.609, 6.385, 3.344], [7.75, 1.073, 7.899], [6.556, 8.378, 7.909], [5.836, 2.568, 9.053], [2.208, 8.373, 3.187], [9.526, 8.955, 3.358]], "Si": [[1.211, 3.067, 7.883], [9.289, 4.515, 9.006], [4.749, 0.02, 2.729], [2.784, 9.173, 4.446], [7.403, 2.324, 8.849], [0.528, 5.685, 3.617], [8.888, 3.154, 0.804], [5.649, 4.509, 5.004], [2.013, 6.903, 6.245], [4.283, 6.5, 0.059], [8.504, 0.668, 6.489], [2.328, 7.41, 1.918], [5.452, 8.964, 8.954], [1.053, 9.513, 0.108], [7.062, 9.404, 0.997], [8.794, 7.667, 4.014], [9.663, 10.231, 2.336], [4.09, 2.949, 2.832]]}}, "structure_relaxed_by_dft": {"cubic_cell_side_angstrom": 10.556, "positions_angstrom": {"La": [[7.081, 5.746, 1.967], [9.142, 8.214, 7.991], [7.457, 1.937, 3.861], [4.406, 4.573, 8.109], [4.166, 1.043, 10.067], [0.826, 2.012, 4.722], [1.772, 3.886, 0.587], [9.227, 4.792, 5.867], [1.697, 9.944, 7.59], [6.073, 8.342, 5.478]], "O": [[2.95, 5.892, 7.029], [7.365, 0.041, 5.466], [5.597, 5.483, 0.3], [5.123, 3.68, 6.114], [8.171, 2.148, 10.263], [4.317, 9.652, 4.041], [8.44, 10.137, 1.249], [8.971, 2.106, 5.757], [7.32, 7.625, 3.575], [3.87, 2.914, 1.206], [3.885, 7.093, 1.61], [8.875, 4.665, 0.014], [0.935, 7.746, 7.129], [3.063, 8.15, 5.694], [6.216, 9.903, 2.308], [3.747, 10.454, 1.49], [10.406, 2.832, 1.13], [2.573, 3.158, 8.749], [9.369, 5.831, 8.117], [2.633, 2.795, 3.483], [5.03, 4.086, 3.41], [0.445, 10.241, 1.485], [0.131, 4.213, 3.871], [7.882, 3.395, 2.026], [0.784, 3.919, 6.531], [9.539, 1.027, 3.24], [5.024, 1.501, 3.173], [1.933, 10.415, 5.032], [3.084, 5.578, 10.152], [7.263, 4.305, 4.634], [4.701, 7.602, 9.608], [0.009, 9.193, 9.496], [9.677, 10.196, 6.812], [2.036, 0.067, 9.913], [4.37, 9.881, 8.332], [7.331, 7.755, 0.825], [6.193, 9.785, 10.208], [1.708, 8.173, 0.614], [1.248, 6.341, 4.939], [8.739, 7.477, 5.666], [5.465, 6.166, 5.168], [0.095, 3.623, 9.005], [1.146, 1.574, 7.259], [1.499, 6.049, 2.273], [8.083, 3.679, 8.182], [9.639, 6.421, 3.429], [7.738, 1.063, 7.897], [6.587, 8.368, 7.877], [5.796, 2.541, 9.027], [2.166, 8.397, 3.212], [9.612, 9.006, 3.421]], "Si": [[1.188, 3.072, 7.845], [9.258, 4.512, 8.992], [4.754, 10.491, 2.681], [2.776, 9.2, 4.465], [7.371, 2.311, 8.845], [0.575, 5.719, 3.612], [8.886, 3.137, 0.8], [5.649, 4.59, 4.913], [2.028, 6.923, 6.271], [4.325, 6.447, 0.143], [8.49, 0.683, 6.482], [2.332, 7.477, 1.908], [5.48, 8.88, 8.955], [1.033, 9.597, 0.118], [7.063, 9.304, 1.008], [8.85, 7.736, 4.061], [9.642, 10.249, 2.351], [4.073, 2.859, 2.821]]}}, "run_times": ["a learned potential's quench at 7 K/ps in LAMMPS, 4 melts to a run, 4 runs (398 to 403 atoms): 2,760 to 3,183 s each on 4 vCPUs (AMD EPYC, Intel Xeon).", "a learned potential's quench of 6 small cells in LAMMPS (79 atoms): 180 s on 4 vCPUs (Intel Xeon).", "r²SCAN relaxation, 6 runs (79 atoms): 43 to 125 s each on 16 vCPUs (AMD EPYC, Intel Xeon).", "r²SCAN single point, 6 runs (79 atoms): 5 to 10 s each on 16 vCPUs (AMD EPYC, Intel Xeon).", "HSE06 single point, 6 runs (79 atoms): 12 to 37 s each on 16 vCPUs (AMD EPYC, Intel Xeon)."]}